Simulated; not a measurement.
{"series": "Pairs of a vacancy of Si with a defect on a site of C in 3C-SiC, at the charge -1", "what_changes": "the partner", "about": "These values are gathered from the members' own records, and the series may have further members that aren't given here. A pair of members is compared in the methods that have both. The methods disagree on it if two put it in opposite orders, each by more than any stated margin, and it's otherwise too close to tell if one is within that margin. Signs are counted likewise. A percentage is null where the mean size is within the margin. Agreement between methods doesn't show that they're right.", "quantities": [{"quantity": "the relaxation volume with the Fermi level tied to the valence band's edge, in Å³", "methods_and_checks": ["Plane-wave PAW DFT, from supercells' stresses, with each method on its own lattice. Against measurements, and as a share of their mean size, HSE06 missed the volumes of 12 dopants in Si, Ge, GaAs and diamond by 20% on average, the pressure shifts of 16 levels in Si, Ge, GaAs and InP by 19%, and the traceless dipoles of 6 defects in Si and diamond by 26%, with every clear sign right. Most of those levels' shifts are largely the band's own. No other host was checked, and so no oxide or nitride."], "members": [{"member": "N on a site of C", "HSE06": -0.2, "DD-r²SCAN": -0.3, "r²SCAN": -0.3}, {"member": "O on a site of C", "HSE06": -0.5, "DD-r²SCAN": -0.6, "r²SCAN": -0.7}, {"member": "a vacancy of C", "HSE06": -1.2, "DD-r²SCAN": -1.0, "r²SCAN": -1.1}], "agreement": {"margin": 0.7, "all methods": {"on_each_member's_sign": {"agree": 1, "disagree": 0, "too_close_to_tell": 2}, "on_each_pair's_order": {"agree": 0, "disagree": 0, "too_close_to_tell": 3}}, "DD-r²SCAN against HSE06": {"on_each_member's_sign": {"agree": 1, "disagree": 0, "too_close_to_tell": 2}, "on_each_pair's_order": {"agree": 0, "disagree": 0, "too_close_to_tell": 3}, "mean_difference": 0.0, "mean_absolute_difference_as_percent_of_the_mean_size": null, "mean_absolute_difference_in_changes_between_members_as_percent_of_their_mean_size": null}, "r²SCAN against HSE06": {"on_each_member's_sign": {"agree": 1, "disagree": 0, "too_close_to_tell": 2}, "on_each_pair's_order": {"agree": 1, "disagree": 0, "too_close_to_tell": 2}, "mean_difference": -0.0667, "mean_absolute_difference_as_percent_of_the_mean_size": null, "mean_absolute_difference_in_changes_between_members_as_percent_of_their_mean_size": null}}}]}